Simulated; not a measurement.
{"title": "Ordered monolayers of R–NH₂ (R = 1H,1H,2H,2H-perfluorodecyl) on bare rutile SnO₂(110)", "method": "Plane-wave PAW DFT in VASP 6.6.1, at 0 K with no vibrations. rev-vdW-DF2 relaxed the structures, and r²SCAN+rVV10, optB88-vdW and BEEF-vdW are single points on those. The three vdW-DFs use VASP's recommended PAW datasets at 500 eV, and r²SCAN+rVV10 harder ones at 600 eV. The single points have real-space projectors, a dipole correction and on a metal a finer mesh of k-points than the relaxations. Smearing is Gaussian, of 0.15 eV on a metal and otherwise 0.03, and energies are extrapolated to none. At each density, rigid molecules with extended chains were packed from random starts, the learned potential PET-MAD-S with D3 relaxed and varied the best of those, and DFT relaxed the lowest few. The free molecule is the lowest of up to four conformers, with its chain extended. A second search on the potential began from the lowest arrangements of the heads and their protons that it had found with ethyl tails.", "known_errors": "This kind of calculation missed our marks against measured monolayers, each of which was compared at its measured density, or else at the one with the lowest energy per molecule. For 33 layers the change of work function was off by 0.5 to 0.6 eV (69 to 87%, by the functional), mostly too negative, which is about as poor as guessing one value. Only 8 of those were measured from a clean face, and there rev-vdW-DF2 was off by 0.4 eV (56%). The tilts of 22 were off by 23° (109%), mostly too large. The thicknesses of 13 were off by 18%, and the densities of 18 by 19%, both mostly too small. The energies are unchecked. A second, harder search of 55 random layers found a packing over 0.1 eV lower for 3 of them, by up to 0.3 eV (16%). It moved their changes of work function, which depend strongly on the packing, by about 0.14 eV (12%) on average, and by up to 1.6 eV. Finer k-points moved 16 layers' energies by at most 0.02 eV (0.3% on average). The layer is a perfect crystal with at most three molecules in its cell, on a flat face. So small a cell can space the heads unevenly, which overstates a layer's crowding. A real layer has disordered chains, domains and pinholes, and may rebuild the face, as thiolates do on Cu, Ag and Au by binding adatoms. The search started from the stated form of the head, with acidic protons free to move, so another form may be lower. No barrier to forming the layer, or to its falling apart, was calculated. The energies leave out the entropy that a gas loses on binding, and any solvent, so they don't by themselves say which density forms. ", "face": {"name": "bare rutile SnO₂(110)", "made": "The slab was cut from the bulk crystal, with 4 trilayers, of which the lowest 2 are held. Its back is bare and relaxed. It keeps the lattice constants of r²SCAN+rVV10, and was relaxed again in each layer's own cell.", "caveat": "Binding on this face changes with the number of layers. On the bare slab, split water is bound about 0.1 eV (6%) more weakly than with five or six."}, "molecule": {"formula": "C₁₀H₆F₁₇N", "smiles": "NCCC(F)(F)C(F)(F)C(F)(F)C(F)(F)C(F)(F)C(F)(F)C(F)(F)C(F)(F)F", "R": "1H,1H,2H,2H-perfluorodecyl"}, "equation": "R–NH₂ → RNH₂*", "notation": "* marks what is on the face, and a negative energy is downhill from the clean face and the gas. A tilt is from the face's normal, and the thickness runs from the clean face's highest atom to each molecule's highest, both other than H, and is averaged over the cell's molecules. The change of work function is that of the vacuum level over the face, against that under the slab. It leaves out band bending.", "layers": [{"molecules_per_nm²": 3.11, "area_per_molecule_Å²": 32.2, "molecules_in_the_cell": 2, "k_points": "2×3", "energy_of_the_equation_per_molecule_eV": {"rev-vdW-DF2": -2.38, "r²SCAN+rVV10": -2.75, "optB88-vdW": -2.95, "BEEF-vdW": -2.18}, "energy_per_area_in_rev-vdW-DF2_eV_per_nm²": -7.4, "change_of_work_function_eV": {"rev-vdW-DF2": -1.38, "r²SCAN+rVV10": -1.43, "optB88-vdW": -1.38, "BEEF-vdW": -1.35}, "tilt_of_each_tail_degrees": [43, 40], "thickness_Å": 11.3, "gauche_bonds_within_the_cell's_tails": 0, "each_molecule's_bonds_to_the_face_Å": ["N–Sn 2.28", "N–Sn 2.30"], "packings_relaxed_with_the_potential": 240, "DFT's_other_packings_above_it_eV_per_molecule": [0.03, 0.08]}, {"molecules_per_nm²": 2.33, "area_per_molecule_Å²": 42.9, "molecules_in_the_cell": 1, "k_points": "3×3", "energy_of_the_equation_per_molecule_eV": {"rev-vdW-DF2": -2.59, "r²SCAN+rVV10": -2.95, "optB88-vdW": -3.14, "BEEF-vdW": -2.35}, "energy_per_area_in_rev-vdW-DF2_eV_per_nm²": -6.0, "change_of_work_function_eV": {"rev-vdW-DF2": -1.42, "r²SCAN+rVV10": -1.46, "optB88-vdW": -1.42, "BEEF-vdW": -1.41}, "tilt_of_each_tail_degrees": [56], "thickness_Å": 9.2, "gauche_bonds_within_the_cell's_tails": 0, "each_molecule's_bonds_to_the_face_Å": ["N–Sn 2.28"], "packings_relaxed_with_the_potential": 238, "DFT's_other_packings_above_it_eV_per_molecule": [0.03, 0.06]}, {"molecules_per_nm²": 1.86, "area_per_molecule_Å²": 53.7, "molecules_in_the_cell": 2, "k_points": "1×3", "energy_of_the_equation_per_molecule_eV": {"rev-vdW-DF2": -2.55, "r²SCAN+rVV10": -2.9, "optB88-vdW": -3.04, "BEEF-vdW": -2.31}, "energy_per_area_in_rev-vdW-DF2_eV_per_nm²": -4.8, "change_of_work_function_eV": {"rev-vdW-DF2": -1.31, "r²SCAN+rVV10": -1.35, "optB88-vdW": -1.31, "BEEF-vdW": -1.29}, "tilt_of_each_tail_degrees": [67, 57], "thickness_Å": 8.1, "gauche_bonds_within_the_cell's_tails": 0, "each_molecule's_bonds_to_the_face_Å": ["N–Sn 2.28", "N–Sn 2.28"], "packings_relaxed_with_the_potential": 238, "DFT's_other_packings_above_it_eV_per_molecule": [0.06, 0.06]}], "between_the_densities": {"molecules_per_nm²_with_the_lowest_energy_per_molecule": {"rev-vdW-DF2": 2.33, "r²SCAN+rVV10": 2.33, "optB88-vdW": 2.33, "BEEF-vdW": 2.33}, "one_density_is_within_0.05_eV_of_the_lowest_in_every_method": true, "energy_of_each_added_molecule_eV": {"from 1.86 to 2.33 per nm²": {"rev-vdW-DF2": -2.7, "r²SCAN+rVV10": -3.2, "optB88-vdW": -3.6, "BEEF-vdW": -2.5}, "from 2.33 to 3.11 per nm²": {"rev-vdW-DF2": -1.7, "r²SCAN+rVV10": -2.1, "optB88-vdW": -2.4, "BEEF-vdW": -1.7}}, "note": "An added molecule's energy is a small difference between two layers, which magnifies their errors several times."}, "structure_of_one_layer": {"molecules_per_nm²": 3.11, "cell_Å": [[-9.087, 1.833, 0.0], [1.224, -7.332, 0.0], [0.0, 0.0, 48.0]], "atoms_Å": ["O -4.55 0.92 1.00 held", "Sn -2.62 -1.83 2.57 held", "Sn -2.01 -5.50 2.16 held", "O -2.03 0.10 2.29 held", "O -3.22 -3.77 2.29 held", "O -4.55 0.92 3.62 held", "O -2.62 -1.83 4.56 held", "Sn -4.55 0.92 5.63 held", "Sn -3.93 -2.75 5.90 held", "O -2.76 -4.42 5.74 held", "O -1.26 -6.58 5.75 held", "O -2.62 -1.83 7.17 held", "O -4.53 0.88 7.73", "Sn -2.60 -1.86 9.28", "Sn -1.98 -5.50 9.01", "O -2.05 0.14 9.22", "O -3.17 -3.83 9.12", "O -4.57 0.96 10.32", "O 0.07 -0.12 11.34", "Sn -4.53 0.89 12.29", "Sn -3.89 -2.78 12.75", "O -2.74 -4.53 12.76", "O -1.29 -6.62 12.51", "O -2.63 -1.82 14.01", "O -0.70 -4.58 1.00 held", "Sn -0.00 -0.00 2.57 held", "Sn 0.61 -3.67 2.16 held", "O -7.27 -3.56 2.29 held", "O -0.60 -1.94 2.29 held", "O -0.70 -4.58 3.62 held", "O -0.00 0.00 4.56 held", "Sn -0.70 -4.58 5.63 held", "Sn -1.31 -0.92 5.90 held", "O -0.14 -2.59 5.74 held", "O -7.72 -2.91 5.75 held", "O -0.00 -0.00 7.17 held", "O -0.65 -4.59 7.76", "Sn 0.01 -0.02 9.28", "Sn 0.62 -3.68 9.13", "O -7.29 -3.53 9.25", "O -0.55 -2.00 9.14", "O -0.74 -4.57 10.45", "O -5.14 -3.78 11.33", "Sn -0.68 -4.64 12.51", "Sn -1.28 -0.96 12.78", "O -0.07 -2.67 12.82", "O -7.71 -2.92 12.48", "O -0.03 0.09 14.00", "O -7.17 -0.92 1.00 held", "Sn -5.24 -3.67 2.57 held", "Sn -5.86 -0.00 2.16 held", "O -4.65 -1.73 2.29 held", "O -5.84 -5.60 2.29 held", "O -7.17 -0.92 3.62 held", "O -5.24 -3.67 4.56 held", "Sn -7.17 -0.92 5.63 held", "Sn -6.56 -4.58 5.90 held", "O -6.61 1.08 5.74 held", "O -5.10 -1.08 5.75 held", "O -5.24 -3.67 7.17 held", "O -7.17 -0.96 7.77", "Sn -5.22 -3.69 9.27", "Sn -5.86 -0.03 9.02", "O -4.67 -1.69 9.22", "O -5.80 -5.67 9.13", "O -7.17 -0.87 10.46", "O -2.53 -1.95 11.33", "Sn -7.12 -0.95 12.54", "Sn -6.52 -4.61 12.72", "O -6.51 1.02 12.80", "O -5.05 -1.06 12.48", "O -5.30 -3.58 13.99", "N -0.51 -4.96 14.76", "C -1.63 -5.60 15.50", "C -1.68 -5.23 16.98", "C -2.21 -3.83 17.22", "F -3.43 -3.67 16.58", "F -1.35 -2.88 16.68", "C -2.40 -3.50 18.73", "F -3.01 -4.58 19.30", "F -1.15 -3.37 19.28", "C -3.24 -2.23 19.09", "F -2.70 -1.15 18.44", "F -4.52 -2.41 18.63", "C -3.30 -1.92 20.64", "F -3.65 -3.07 21.30", "F -2.05 -1.54 21.04", "C -4.33 -0.80 21.04", "F -5.58 -1.18 20.65", "F -3.98 0.34 20.38", "C -4.38 -0.50 22.58", "F -3.13 -0.17 23.02", "F -4.79 -1.63 23.24", "C -5.36 0.67 22.97", "F -4.92 1.82 22.39", "F -6.61 0.39 22.51", "C -5.49 0.95 24.50", "F -4.29 1.25 25.05", "F -6.32 2.01 24.66", "F -6.01 -0.11 25.15", "H 0.33 -5.58 14.81", "H -0.34 -4.02 15.15", "H -1.51 -6.69 15.39", "H -2.57 -5.29 15.02", "H -2.35 -5.94 17.50", "H -0.69 -5.32 17.46", "N -6.72 -1.36 14.77", "C -5.90 -0.40 15.55", "C -6.71 0.84 15.98", "C -7.10 0.72 17.44", "F -5.97 0.63 18.23", "F -7.81 -0.45 17.65", "C -7.96 1.92 17.96", "F -7.42 3.07 17.47", "F -9.23 1.80 17.43", "C -8.06 2.04 19.52", "F -8.46 0.83 20.01", "F -6.82 2.33 20.00", "C -9.05 3.15 20.04", "F -8.75 4.33 19.41", "F -10.32 2.78 19.69", "C -9.01 3.38 21.60", "F -7.75 3.76 21.95", "F -9.31 2.20 22.21", "C -10.00 4.49 22.11", "F -11.27 4.17 21.71", "F -9.65 5.68 21.54", "C -10.02 4.68 23.67", "F -10.48 3.54 24.25", "F -8.76 4.93 24.11", "C -10.93 5.86 24.17", "F -12.21 5.70 23.75", "F -10.92 5.85 25.52", "F -10.47 7.05 23.74", "H -7.57 -1.56 15.30", "H -6.18 -2.27 14.64", "H -5.05 -0.11 14.91", "H -5.47 -0.92 16.42", "H -6.14 1.77 15.85", "H -7.63 0.97 15.37"]}, "run_times": ["rev-vdW-DF2 relaxation of a molecule in VASP, with the learned potential PET-MAD-S choosing the steps, 2 runs (34 atoms): 573 to 950 s each on 32 vCPUs (AMD EPYC, Intel Xeon).", "single points of a molecule in VASP, in rev-vdW-DF2, optB88-vdW, BEEF-vdW (34 atoms): 1,063 s on 32 vCPUs (AMD EPYC).", "single points of a molecule in VASP, in r²SCAN+rVV10 (34 atoms): 461 s on 32 vCPUs (AMD EPYC).", "search over packings with the learned potential PET-MAD-S and D3, 12 runs (92 to 188 atoms): 329 to 1,399 s each on 32 vCPUs (AMD EPYC, Intel Xeon).", "rev-vdW-DF2 relaxation in VASP, with the learned potential PET-MAD-S choosing the steps, 16 runs (72 to 188 atoms): 570 to 3,757 s each on 32 vCPUs (AMD EPYC, Intel Xeon).", "single points in VASP, in rev-vdW-DF2, optB88-vdW, BEEF-vdW, 5 runs (72 to 188 atoms): 1,078 to 7,185 s each on 32 vCPUs (AMD EPYC, Intel Xeon).", "single points in VASP, in r²SCAN+rVV10, 6 runs (48 to 188 atoms): 900 to 7,934 s each on 32 vCPUs (AMD EPYC, Intel Xeon).", "single points in VASP, in rev-vdW-DF2, with spin, 3 runs (82 to 188 atoms): 813 to 4,245 s each on 32 vCPUs (AMD EPYC, Intel Xeon).", "search over packings with the learned potential PET-MAD-S and D3, 6 runs (58 to 82 atoms): 226 to 696 s each on 16 vCPUs (AMD EPYC, Intel Xeon).", "rev-vdW-DF2 relaxation in VASP, with the learned potential PET-MAD-S choosing the steps, 3 runs (48 atoms): 742 to 963 s each on 16 vCPUs (AMD EPYC, Intel Xeon).", "single points in VASP, in rev-vdW-DF2, optB88-vdW, BEEF-vdW (48 atoms): 1,268 s on 16 vCPUs (Intel Xeon)."]}